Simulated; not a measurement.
{"material": "Fd-3m YNi₂(100) on P4₂/nmc HfO₂(001)", "family": "metals on semiconductors and insulators", "design": {"substrate": "HfO2 P4_2/nmc", "film": "YNi2", "fit": 1}, "method": "One abrupt interface between two stoichiometric slabs in vacuum, at 0 K, with the film strained to the substrate. Indices are on the axes of each space group's standard setting. Each crystal was relaxed beforehand in r²SCAN+rVV10 in VASP. The learned potential PET-MAD ranked its faces and endings, and with D3 chose the arrangement, and but for magnetic metals and some other magnets set the film's thinning and inner displacements and each slab's far face, which DFT holds as they are. r²SCAN+rVV10 in our DFT code (PAW, 480 eV, dipole correction) relaxed up to 6 Å on each side of the interface, and the same atoms of each slab alone, for up to three pairs of endings. The values are those of the pair with the highest work of separation less the cost of its two cuts, which is the potential's less what the bare slabs gain in DFT. Band edges are those of the unstrained bulk crystals in HSE06, plus any spin–orbit shift from r²SCAN in VASP, lined up by the atoms' potentials in each slab's middle, and followed to the interface along any field there.", "check_against_measurements": {"summary": "The barriers were compared with published measurements on 249 pairs, whatever face was measured and with a pair's two barriers related by its measured gap, and were 0.45 eV off for electrons and 0.53 for holes (root mean square), with the largest misses on wide gaps. Their differences between two substrates under one metal beat predicting none, though for electrons only narrowly without the gaps of over 5 eV, but those between two metals on one substrate didn't: they were 0.44 eV off against 0.38, though 70% of those measured at 0.2 eV or more had the right sign. The works were compared with those of 62 pairs, mostly from liquid drops on ceramics or glass and then raised by 28% (the median by which the solid metals' calculated surface energies exceed their liquids' measured surface tensions), and were 0.76 J/m² too high on average, most of all on nitrides, SiC and diamond, and their differences were worse than predicting none (1.04 against 0.54 J/m²). The dipole is unchecked. Where two metals' barriers were calculated to differ by 0.65 eV or more, the measured difference was typically a third of that, so a ranking of metals is the calculation's, and may not hold in real contacts. The 25 electron barriers that were calculated at 0.6 eV or less, with 1.5 eV or more for holes, were 0.5 eV too low on average. About a fifth of the library was added after this comparison: most of its magnets, ordered alloys and semimetals, every crystal of over 24 atoms, and those with Pr, Nd or a noble gas. Eleven electron barriers with those metals, seven of them Cr's, were then 0.77 eV off, or 0.43 without Cr on BN, which was 2.2 eV too low. Three more were stopped unfinished.", "properties": {"electron barrier": {"bar": "missed, with an error in a change of substrate of 0.63 eV, against a bar of 0.40 and 1.31 for predicting no change", "least_change_taken_as_resolved": "0.65 eV"}, "hole barrier": {"bar": "missed, with an error in a change of substrate of 0.80 eV, against a bar of 0.40 and 1.71 for predicting no change", "least_change_taken_as_resolved": "0.8 eV"}}, "failed": {"a barrier's change between two metals on one substrate": "an error of 0.44 eV, against a bar of 0.40 and 0.38 for predicting no change", "work of separation": "an error in a change of 1.04 J/m², against a bar of 0.45 and 0.54 for predicting no change"}}, "known_limit": "Against measurements of liquid metals on crystals with a gap, this method's works of separation did worse than predicting no change. They are those of ideal, clean faces, and can be many times the measured ones, above all on diamond, SiC and nitrides.", "warnings": ["Nothing tests how far the two crystals would react in time, or whether this interface could be grown. Other faces, endings or oxygen contents can give very different values."], "substrate": {"formula": "HfO2", "space_group": "P4_2/nmc", "lattice_lengths_A": [3.564, 3.564, 5.152], "face": "(001)", "cells_in_the_ending": 1, "outer_planes_before_relaxing": "O, Hf at 1.0 Å, O at 2.1 Å, O at 2.6 Å", "on_the_relaxed_bare_face": "each element's outermost atom lies at a depth of 0.0 Å for O and 0.9 Å for Hf", "hse06_gap_eV": 6.3, "r2scan_rvv10_gap_without_spin_orbit_coupling_eV": 5.16, "spin_orbit_coupling_included": true, "bare_ionisation_energy_eV": 9.08, "bare_electron_affinity_eV": 2.77}, "film": {"formula": "YNi2", "space_group": "Fd-3m", "lattice_lengths_A": [7.101, 7.101, 7.101], "face": "(100)", "cells_in_the_ending": 1, "outer_planes_before_relaxing": "Ni₂, Y at 0.9 Å, Ni₂ at 1.8 Å, Y at 2.7 Å", "on_the_relaxed_bare_face": "each element's outermost atom lies at a depth of 0.0 Å for Ni and 0.3 Å for Y", "note": "The lattice lengths are the unstrained crystal's, and the bare levels the strained film's.", "bare_work_function_eV": 3.99}, "fit": "1 cell of YNi₂(100) on 2 of HfO₂(001), with [01-1] along [110], in 25.4 Å² and 63 atoms; the film is strained by +0.4% and +0.4% in the plane and −0.3% along its normal", "values": {"electron_barrier_eV": 1.5, "hole_barrier_eV": 4.81, "work_of_separation_J_per_m2": 2.26, "shortest_distance_across_A": 2.06, "interface_dipole_eV": -0.28}, "standard_errors": {}, "definitions": {"electron_barrier_eV": "The substrate's conduction edge less the Fermi level.", "hole_barrier_eV": "The Fermi level less the substrate's valence edge.", "work_of_separation_J_per_m2": "The energy to part the interface into two relaxed slabs, with the film still strained.", "shortest_distance_across_A": "The shortest distance between an atom of the substrate and one of the film.", "interface_dipole_eV": "How far joining raises the film's levels against the substrate's, from where a common vacuum level puts them."}, "search": ["the learned potential PET-MAD, with D3's dispersion, relaxed 32 placings of 2 pairs of endings, and has a work of separation of 2.55 J/m² for this one", "HfO₂ ends, before relaxing and in one cell of its face, in O, Hf at 1.0 Å, O at 2.1 Å, O at 2.6 Å", "YNi₂ ends, before relaxing and in one cell of its face, in Ni₂, Y at 0.9 Å, Ni₂ at 1.8 Å, Y at 2.7 Å"], "other_endings": ["in the same DFT with YNi₂ ending in Y, Ni₂ at 0.9 Å, Y at 1.8 Å, Ni₂ at 2.7 Å, which ranks 0.72 J/m² behind: electron barrier 1.06 eV, hole barrier 5.24 eV, dipole −0.91 eV and work of separation 1.53 J/m², with a bare work function of 2.92 eV for YNi₂ and Y–O nearest across (its joined cell's furthest atom, of O, moved 0.64 Å)"], "bonding": "shortest distance across 2.06 Å (Ni–O, the film's atom first); contacts within 1.17 times their covalent radii and 0.7 Å of both atoms' shortest: Ni–O 7.9 per nm² at 2.06 Å, Y–O 7.9 per nm² at 2.27 Å, Ni–Hf 7.9 per nm² at 2.72 Å", "structure": {"cell_A": [[3.564, 3.564, 0.0], [-3.564, 3.564, 0.0], [0.0, 0.0, 44.8]], "symbols": "O Hf O O Hf O O Hf O O Hf O O Hf O O Hf O O Hf O O Hf O O Hf O O Hf O O Hf O O Hf O O Hf O O Hf O Y Ni Ni Y Ni Ni Y Ni Ni Y Ni Ni Y Ni Ni Y Ni Ni Y Ni Ni", "substrate_atoms": 42, "positions_from_the_learned_potential_A": [[-1.81, 3.57, 7.28], [1.76, 1.79, 8.23], [-0.02, 1.79, 9.16], [-1.8, 3.57, 9.89], [3.54, 3.56, 10.86], [-0.0, 1.78, 11.86], [-1.78, 3.56, 12.46], [1.78, 1.78, 13.47], [0.0, 1.78, 14.51], [-1.78, 3.56, 15.01], [0.0, 0.0, 16.05], [0.0, 1.78, 17.09], [-1.78, 3.56, 17.59], [1.78, 1.78, 18.63], [0.0, 1.8, 19.69], [-1.78, 3.58, 20.21], [0.0, 0.0, 21.21], [0.09, 1.8, 22.26], [-1.75, 3.55, 22.85], [-1.74, 5.35, 23.79], [0.0, 2.06, 24.81], [1.76, 3.57, 7.28], [1.76, 5.35, 8.23], [-0.02, 5.36, 9.16], [1.76, 3.57, 9.89], [-0.02, 3.56, 10.86], [-0.0, 5.35, 11.86], [1.78, 3.56, 12.46], [-1.78, 1.78, 13.47], [-0.0, 5.35, 14.51], [1.78, 3.56, 15.01], [0.0, 3.56, 16.05], [-0.0, 5.35, 17.09], [1.78, 3.56, 17.59], [-1.78, 1.78, 18.63], [-0.0, 5.36, 19.69], [1.79, 3.58, 20.23], [-0.01, 3.57, 21.19], [0.03, 5.34, 22.26], [1.89, 3.59, 22.88], [-1.74, 1.79, 23.8], [0.09, 5.08, 24.82], [-3.53, 3.56, 37.52], [0.91, 4.44, 36.48], [-0.85, 2.69, 36.48], [-1.75, 5.35, 35.64], [-2.66, 2.7, 34.86], [-0.84, 0.88, 34.86], [0.04, 3.57, 33.91], [-2.64, 4.46, 33.06], [-0.85, 6.24, 33.05], [-1.75, 1.79, 32.18], [0.93, 2.68, 31.29], [-0.85, 4.46, 31.29], [-3.52, 3.57, 30.38], [0.89, 4.47, 29.55], [-0.82, 2.67, 29.55], [-1.74, 5.35, 28.59], [-2.53, 2.74, 27.84], [2.62, 4.4, 27.84], [0.04, 3.57, 26.49], [0.83, 0.87, 26.17], [-0.74, 6.26, 26.17]], "relaxed_positions_A": [[-1.81, 3.57, 7.28], [1.76, 1.79, 8.23], [-0.02, 1.79, 9.16], [-1.8, 3.57, 9.89], [3.54, 3.56, 10.86], [-0.0, 1.78, 11.86], [-1.78, 3.56, 12.46], [1.78, 1.78, 13.47], [0.0, 1.78, 14.51], [-1.78, 3.56, 15.01], [0.0, 0.0, 16.05], [0.0, 1.78, 17.09], [-1.78, 3.56, 17.59], [1.78, 1.78, 18.63], [0.0, 1.79, 19.65], [-1.78, 3.57, 20.2], [0.0, 0.01, 21.24], [0.04, 1.81, 22.22], [-1.79, 3.57, 22.84], [-1.75, 5.35, 23.84], [-0.03, 2.06, 24.78], [1.76, 3.57, 7.28], [1.76, 5.35, 8.23], [-0.02, 5.36, 9.16], [1.76, 3.57, 9.89], [-0.02, 3.56, 10.86], [-0.0, 5.35, 11.86], [1.78, 3.56, 12.46], [-1.78, 1.78, 13.47], [0.0, 5.35, 14.51], [1.78, 3.56, 15.01], [0.0, 3.56, 16.05], [0.0, 5.35, 17.09], [1.78, 3.56, 17.59], [-1.78, 1.78, 18.63], [-0.0, 5.36, 19.65], [1.79, 3.58, 20.21], [-0.0, 3.57, 21.21], [0.05, 5.33, 22.22], [1.9, 3.57, 22.86], [-1.75, 1.79, 23.77], [0.1, 5.07, 24.78], [-3.53, 3.56, 37.54], [0.91, 4.44, 36.5], [-0.84, 2.68, 36.5], [-1.75, 5.34, 35.66], [-2.66, 2.69, 34.88], [-0.84, 0.87, 34.88], [0.04, 3.57, 33.93], [-2.64, 4.45, 33.08], [-0.85, 6.24, 33.07], [-1.74, 1.78, 32.2], [0.93, 2.67, 31.31], [-0.85, 4.46, 31.31], [-3.53, 3.56, 30.42], [0.89, 4.48, 29.55], [-0.81, 2.65, 29.55], [-1.74, 5.35, 28.6], [-2.55, 2.71, 27.87], [2.63, 4.42, 27.87], [0.04, 3.56, 26.48], [0.84, 0.84, 26.2], [-0.76, 6.28, 26.2]], "largest_force_eV_per_A": 0.033}, "run_times": ["structure search with the learned potential PET-MAD and D3 (63 atoms): 176 s on 16 vCPUs (AMD EPYC).", "r²SCAN+rVV10 potentials and edges of a bulk crystal in our DFT code (6 atoms): 4 s on 16 vCPUs (AMD EPYC).", "HSE06 band edges of a bulk crystal in our DFT code (6 atoms): 7 s on 16 vCPUs (AMD EPYC).", "r²SCAN+rVV10 relaxation of a slab in our DFT code, 5 runs (21 to 63 atoms): 38 to 337 s each on 16 vCPUs (Intel Xeon).", "r²SCAN+rVV10 single point of a slab in our DFT code, 5 runs (21 to 63 atoms): 20 to 208 s each on 16 vCPUs (Intel Xeon)."]}